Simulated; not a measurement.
{"formula": "Cs2MgGeO4", "space_group": "Pc", "property": "orbital make-up of the electronic states", "method": {"name": "r²SCAN, with Löwdin's projections of the states", "program": "our DFT code", "known_error": "In our tests on 61 crystals, our DFT code and VASP agreed within 0.05 eV on a centre and 1 point on a share nine times in ten, but another choice of orbitals often changes a share by 10 to 60% of itself, and typically moves a centre by 0.1 eV, or by 0.3 for an early metal's d and 0.7 for a metal's p."}, "notes": ["Our DFT code projects the states on free atoms' orbitals, made orthogonal by Löwdin's method, and our own script averages over energy, so counts and shares are approximate.", "A shell's centre is the mean energy of the middle 80% of its filled states, over all its element's atoms, and its marks are the means around their 10% and 90% points. Its count includes its share of the bonds, so a formally empty shell has one too.", "What a shell has below the lowest energy that is counted, as in the 2s bands of N, O and F, is left out, so its count can be short.", "Energies are from the valence-band top, and states are counted down to −12 eV, or −17 for Cs 5p and Ge 4s. A shell may have gaps between its marks, so its centre is a mean and needn't be a level. Weight in a distant band can pull a mark far out, and the centre too.", "The shares of the highest filled and the lowest empty state are means over any states that are degenerate with them. Those within 0.3 eV can differ, since a flatter band nearby can outweigh that state.", "The empty d shell of Cs isn't projected on, so the other atoms' shares take in part of that weight.", "These states are calculated without spin–orbit coupling, which would split Cs 5p.", "The remaining notes are on the crystal's structure and ground state.", "The gap in r²SCAN is typically 20 to 30% too narrow, by our tests."], "caution": "Some of these results are doubtful; see the notes after them.", "structure": {"cell": {"a": 5.924, "b": 5.937, "c": 10.246, "beta": 125.32}, "sites": [["Cs", "2a", 0, 0.2224, 0], ["Cs", "2a", 0.2531, 0.277, 0.7535], ["Mg", "2a", 0.7472, 0.2711, 0.2516], ["Ge", "2a", 0.4967, 0.2287, 0.5014], ["O", "2a", 0.1414, 0.2508, 0.4173], ["O", "2a", 0.6172, 0.0368, 0.0916], ["O", "2a", 0.5484, 0.2545, 0.3496], ["O", "2a", 0.677, 0.439, 0.6471]], "relaxed_in": "r²SCAN", "starting_structure": "a guess, made by putting other elements into another crystal's structure, and relaxing or resizing it with learned potentials"}, "values": {"filled_shells": {"Cs 5p": {"electrons_per_atom": 5.9, "centre_eV": -7.23, "lower_mark_eV": -7.9, "upper_mark_eV": -6.4}, "Ge 4s": {"electrons_per_atom": 0.5, "centre_eV": -6.22, "lower_mark_eV": -6.7, "upper_mark_eV": -6.0}, "Ge 4p": {"electrons_per_atom": 1.0, "centre_eV": -3.2, "lower_mark_eV": -4.9, "upper_mark_eV": -1.7}, "O 2p": {"electrons_per_atom": 5.3, "centre_eV": -1.46, "lower_mark_eV": -4.3, "upper_mark_eV": -0.3}}, "shares_within_0.3_eV_of_the_valence_band_top_percent": {"O 2p": 98, "the rest": 2}, "shares_within_0.3_eV_of_the_conduction_band_bottom_percent": {"Ge 4s": 7, "O 2p": 7, "the rest": 87}, "shares_of_the_highest_filled_state_percent": {"O 2p": 98, "the rest": 2}, "shares_of_the_lowest_empty_state_percent": {"Ge 4s": 6, "O 2p": 4, "the rest": 90}}, "ground_state": {"method": "r²SCAN", "program": "our DFT code", "energy_above_hull_meV_per_atom": 0, "magnetic_order": "none"}, "notes_on_the_results": {"notes": ["The highest energy at which Cs 5p holds most of the states is −6.47 eV, with no empty range between that and the next filled states.", "The rest of the states lies in shells that aren't named, such as most elements' outer s, or in no orbital, as between the atoms. At the conduction-band bottom it is so large that the named shells are a poor description. Most metals' empty p shells aren't projected on, so their neighbours' counts and shares take in part of that weight."]}, "run_times": {"this_property": ["Our DFT code, r²SCAN single point with density of states (16 atoms, 75 k-points, 700-point k-mesh for the density of states): 1.7 min on 16 vCPUs (Intel Xeon)."]}}